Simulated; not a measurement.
{"formula": "NaCmBr4", "space_group": "P-1", "property": "magnetic ground state among collinear orders", "method": {"name": "r²SCAN+rVV10", "program": "dft", "known_error": "On compounds of Ce, Yb and the actinides in our tests, it told rightly whether a magnet has a net moment or is an antiferromagnet in 29 of 41, and gave moments to 30 of 43 that have no magnetic order."}, "notes": ["The moments are spins alone, and a site's is that within a sphere whose radius is about 0.4 of its atom's shortest bond.", "The values with spin–orbit coupling rest on a further run, with no atom moved and the spins started along c. All the others leave it out.", "Nearly all the compounds of Cm from which the hull is built are copies of like elements' compounds, so a missing competing phase is likelier than usual.", "The gap of a halide in r²SCAN+rVV10 is typically 25 to 35% too narrow, by our tests.", "With spin–orbit coupling a gap in r²SCAN+rVV10 is usually too narrow, so it needn't be nearer the real one than the gap without."], "caution": "Some of these results are doubtful; see the notes after them.", "values": {"magnetic_order": "antiferromagnetic", "kind_of_order_is_decided_in_this_method": true, "net_moment_μB_per_formula_unit": 0.0, "site_moments_μB": {"Cm": [6.73, -6.73]}, "with_spin_orbit": {"sizes_of_spin_moments_μB": {"Cm": 6.56}}, "without_it_on_the_same_k_points": {"sizes_of_spin_moments_μB": {"Cm": 6.73}}, "list_of_orders": [{"order": "the ground state's order (spins opposed in all of the Cm–Cm pairs at 4.44 Å, all at 4.61 Å, none at 4.81 Å and none at 7.39 Å)", "energy_meV_per_magnetic_atom": -2.5}, {"order": "spins opposed in all of the Cm–Cm pairs at 4.44 Å, all at 4.61 Å, none at 4.81 Å and all at 7.39 Å", "energy_meV_per_magnetic_atom": -2.5}, {"order": "spins opposed in all of the Cm–Cm pairs at 4.44 Å, all at 4.61 Å, all at 4.81 Å and none at 7.39 Å", "energy_meV_per_magnetic_atom": -2.0}, {"order": "spins opposed in all of the Cm–Cm pairs at 4.44 Å, all at 4.61 Å, all at 4.81 Å and all at 7.39 Å", "energy_meV_per_magnetic_atom": -2.0}, {"order": "parallel spins", "energy_meV_per_magnetic_atom": 0}]}, "structure": {"cell": {"a": 6.892, "b": 7.115, "c": 7.386, "alpha": 90.06, "beta": 88.37, "gamma": 80.43}, "sites": [["Na", "2i", 0.2224, 0.1823, 0.0505], ["Cm", "2i", 0.2095, 0.6991, 0.4411], ["Br", "2i", 0.0618, 0.5003, 0.7559], ["Br", "2i", 0.0903, -0.0011, 0.7181], ["Br", "2i", 0.4011, 0.7771, 0.1177], ["Br", "2i", 0.4203, 0.2983, 0.3862]], "relaxed_in": "r²SCAN+rVV10", "starting_structure": "a guess, made by putting other elements into another crystal's structure, with its cell estimated from like compounds, by learned potentials and a fit to DFT's volumes"}, "ground_state": {"method": "r²SCAN+rVV10", "program": "dft", "energy_above_hull_meV_per_atom": 23}, "notes_on_the_results": {"notes": ["By their coarse meshes of k-points, the list's energies can be several meV off.", "Spins are opposed in all of the Cm–Cm pairs at 4.44 Å and in all at 4.61 Å. The spins form (010) layers 2.8 to 4.2 Å apart, two up and two down.", "This is the lowest state found from 16 collinear starts. The list's distances and energies, per Cm, are from rougher runs with fewer k-points, on the structure relaxed from parallel spins. With the full k-points, and relaxed only where that promised a gain, this state lies 2.5 meV per Cm below parallel spins. Relaxing this order promised next to no gain, so its structure is the one to which the parallel start relaxed. The list leaves out further states, from −1.8 up."]}}